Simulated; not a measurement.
{"formula": "ScNb3(PO4)6", "space_group": "R3", "property": "orbital make-up of the electronic states", "method": {"name": "r²SCAN, with Löwdin's projections of the states", "program": "our DFT code", "known_error": "In our tests on 61 crystals, our DFT code and VASP agreed within 0.05 eV on a centre and 1 point on a share nine times in ten, but another choice of orbitals often changes a share by 10 to 60% of itself, and typically moves a centre by 0.1 eV, or by 0.3 for an early metal's d and 0.7 for a metal's p."}, "notes": ["Our DFT code projects the states on free atoms' orbitals, made orthogonal by Löwdin's method, and our own script averages over energy, so counts and shares are approximate.", "A shell's centre is the mean energy of the middle 80% of its filled states, over all its element's atoms, and its marks are the means around their 10% and 90% points. Its count includes its share of the bonds, so a formally empty shell has one too.", "What a shell has below the lowest energy that is counted, as in the 2s bands of N, O and F, is left out, so its count can be short.", "Energies are from the valence-band top, and states are counted down to −12 eV. A shell may have gaps between its marks, so its centre is a mean and needn't be a level. Weight in a distant band can pull a mark far out, and the centre too.", "The shares of the highest filled and the lowest empty state are means over any states that are degenerate with them. Those within 0.3 eV can differ, since a flatter band nearby can outweigh that state.", "The rest of the states lies in shells that aren't named, such as most elements' outer s, or in no orbital, as between the atoms. Most metals' empty p shells aren't projected on, so their neighbours' counts and shares take in part of that weight.", "The d shell of Sc is wide enough to take in part of the neighbours' states, so its weight in the filled states can be too high.", "The remaining notes are on the crystal's structure and ground state.", "In a wide-gap oxide of Ti, V, Nb, Ta, Mo or W, the gap in r²SCAN is typically 0 to 15% below the measured edge of absorption, by our tests."], "values": {"filled_shells": {"Sc 3d": {"electrons_per_atom": 1.1, "centre_eV": -3.14, "lower_mark_eV": -5.8, "upper_mark_eV": -0.9}, "Nb 4d": {"electrons_per_atom": 2.5, "centre_eV": -4.59, "lower_mark_eV": -8.3, "upper_mark_eV": -1.8}, "P 3p": {"electrons_per_atom": 1.0, "centre_eV": -5.07, "lower_mark_eV": -6.9, "upper_mark_eV": -2.1}, "O 2p": {"electrons_per_atom": 5.0, "centre_eV": -2.84, "lower_mark_eV": -6.6, "upper_mark_eV": -0.4}}, "shares_within_0.3_eV_of_the_valence_band_top_percent": {"O 2p": 98, "P 3p": 1, "the rest": 1}, "shares_within_0.3_eV_of_the_conduction_band_bottom_percent": {"Nb 4d": 69, "O 2p": 20, "P 3p": 5, "the rest": 6}, "shares_of_the_highest_filled_state_percent": {"O 2p": 98, "the rest": 1}, "shares_of_the_lowest_empty_state_percent": {"Nb 4d": 70, "O 2p": 17, "P 3p": 6, "the rest": 7}}, "structure": {"cell": {"a": 8.711, "c": 22.329}, "sites": [["Sc", "3a", 0, 0, 0.001], ["Nb", "3a", 0, 0, 0.2197], ["Nb", "3a", 0, 0, 0.5017], ["Nb", "3a", 0, 0, 0.7189], ["P", "9b", 0.0516, 0.3858, 0.7764], ["P", "9b", 0.0561, 0.6724, 0.2777], ["O", "9b", 0.0254, 0.8317, 0.2695], ["O", "9b", 0.0503, 0.2128, 0.0566], ["O", "9b", 0.0478, 0.2071, 0.7667], ["O", "9b", 0.1462, 0.4761, 0.1217], ["O", "9b", 0.1539, 0.668, 0.2211], ["O", "9b", 0.161, 0.4708, 0.8335], ["O", "9b", 0.1642, 0.7167, 0.6179], ["O", "9b", 0.1806, 0.7161, 0.3321]], "relaxed_in": "r²SCAN", "starting_structure": "a guess, made by putting other elements into another crystal's structure, and relaxing or resizing it with learned potentials"}, "ground_state": {"method": "r²SCAN", "program": "our DFT code", "energy_above_hull_meV_per_atom": 0, "magnetic_order": "none"}, "run_times": {"this_property": ["Our DFT code, r²SCAN single point with density of states (34 atoms, 4×4×4 k-mesh, 8×8×8 k-mesh for the density of states): 2.2 min on 16 vCPUs (AMD EPYC)."]}}